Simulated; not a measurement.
{"series": "Reactions of SiHCl3 in the gas: exchange at Si–Cl", "what_changes": "the other molecule", "about": "These values are gathered from the members' own records, and the series may have further members that aren't given here. A pair of members is compared in the methods that have both. The methods disagree on it if two put it in opposite orders, each by more than any stated margin, and it's otherwise too close to tell if one is within that margin. Signs are counted likewise. A percentage is null where the mean size is within the margin. Agreement between methods doesn't show that they're right.", "quantities": [{"quantity": "the reaction's enthalpy at 298 K, in kJ/mol", "methods_and_checks": ["Single points in def2-TZVPD in PySCF, on ωB97X-D3(BJ) structures (or in a few cases ωB97X-V's) that the learned potential OrbMol-v2 proposed, with harmonic thermal terms. Each is one reaction of free molecules in the gas, which was listed by rule, and the pair may react faster in another way. Against measurements on small molecules, ωB97M-V missed three of our five marks. Its reaction enthalpies are off by 7 kJ/mol on average (8%) in 27 cases with no transition metal, which passed, and by 20 (24%) in 14 with one, which missed. Its 16 rates of abstraction are off threefold on average, which passed. Its 12 other rates are off twentyfold, and their changes between like cases by 106%, which missed. The worst are its only two of transition metals: Ti(NMe2)4 with NH3 is ten million times too slow, for no known reason, and Fe(CO)4 with H2, which changes spin, 20,000 times too fast. Its 20 activation energies are off by 7 kJ/mol (42%), which missed. In that order CCSD(T), which lacks that Ti case, is off by 6%, 16%, elevenfold, eightfold and 21%. Four more cases have no calculated rate. Nearly all the rates are of silanes and germanes, and none is of Mo, W, Ru, Rh or Ir, nor of an exchange between centres, a silylation, an addition to an oxo or a transfer of O."], "members": [{"member": "SiHCl3 + (CH3)2NNH2 → SiHCl2NHN(CH3)2 + HCl", "ωB97M-V": 13.5, "PW6B95-D3(BJ)": 16.6, "PBE0-D3(BJ)": 16.4, "r²SCAN-D4": 16.8}, {"member": "SiHCl3 + (CH3)3CNH2 → SiHCl2NHC(CH3)3 + HCl", "ωB97M-V": 14.7, "PW6B95-D3(BJ)": 16.0, "PBE0-D3(BJ)": 17.2, "r²SCAN-D4": 19.0}, {"member": "SiHCl3 + Al(C2H5)3 → SiHCl2CH2CH3 + Al(C2H5)2Cl", "ωB97M-V": -104.2, "PW6B95-D3(BJ)": -104.3, "PBE0-D3(BJ)": -104.6, "r²SCAN-D4": -104.6}, {"member": "SiHCl3 + Al(CH3)3 → SiHCl2CH3 + Al(CH3)2Cl", "ωB97M-V": -93.6, "PW6B95-D3(BJ)": -93.6, "PBE0-D3(BJ)": -94.3, "r²SCAN-D4": -94.8}, {"member": "SiHCl3 + Al(N(CH3)2)3 → SiHCl2N(CH3)2 + Al(N(CH3)2)2Cl", "note": "Its own record has doubts.", "ωB97M-V": -66.7, "PW6B95-D3(BJ)": -65.3, "PBE0-D3(BJ)": -67.2, "r²SCAN-D4": -64.9}, {"member": "SiHCl3 + AlH(CH3)2 → SiH2Cl2 + Al(CH3)2Cl", "note": "Its own record has doubts.", "ωB97M-V": -77.6, "PW6B95-D3(BJ)": -78.9, "PBE0-D3(BJ)": -78.2, "r²SCAN-D4": -79.9}, {"member": "SiHCl3 + AlH3 → SiH2Cl2 + AlH2Cl", "note": "Its own record has doubts.", "ωB97M-V": -68.3, "PW6B95-D3(BJ)": -69.9, "PBE0-D3(BJ)": -68.7, "r²SCAN-D4": -70.8}, {"member": "SiHCl3 + AlI3 → SiHCl2I + AlClI2", "ωB97M-V": 9.6, "PW6B95-D3(BJ)": 10.0, "PBE0-D3(BJ)": 9.7, "r²SCAN-D4": 8.7}, {"member": "SiHCl3 + BBr3 → SiHBrCl2 + BBr2Cl", "ωB97M-V": -4.9, "PW6B95-D3(BJ)": -5.0, "PBE0-D3(BJ)": -5.4, "r²SCAN-D4": -4.3}, {"member": "SiHCl3 + BH3 → SiH2Cl2 + BH2Cl", "ωB97M-V": -4.0, "PW6B95-D3(BJ)": -8.2, "PBE0-D3(BJ)": -8.4, "r²SCAN-D4": -6.8}, {"member": "SiHCl3 + CH3C(O)OH → SiHCl2OC(CH3)(O) + HCl", "note": "Its own record has doubts.", "ωB97M-V": -2.1, "PW6B95-D3(BJ)": 1.1, "PBE0-D3(BJ)": 5.7, "r²SCAN-D4": 0.5}, {"member": "SiHCl3 + CH3CH(CH3)OH → SiHCl2OCH(CH3)2 + HCl", "ωB97M-V": -30.2, "PW6B95-D3(BJ)": -27.5, "PBE0-D3(BJ)": -23.6, "r²SCAN-D4": -28.2}, {"member": "SiHCl3 + CH3CH2OH → SiHCl2OCH2CH3 + HCl", "note": "Its own record has doubts.", "ωB97M-V": -28.7, "PW6B95-D3(BJ)": -26.1, "PBE0-D3(BJ)": -22.3, "r²SCAN-D4": -27.4}, {"member": "SiHCl3 + CH3OH → SiHCl2OCH3 + HCl", "ωB97M-V": -27.5, "PW6B95-D3(BJ)": -24.7, "PBE0-D3(BJ)": -20.7, "r²SCAN-D4": -26.2}, {"member": "SiHCl3 + CH3SH → SiHCl2SCH3 + HCl", "ωB97M-V": 29.6, "PW6B95-D3(BJ)": 27.9, "PBE0-D3(BJ)": 24.6, "r²SCAN-D4": 28.3}, {"member": "SiHCl3 + Ga(CH3)3 → SiHCl2CH3 + Ga(CH3)2Cl", "ωB97M-V": -71.1, "PW6B95-D3(BJ)": -72.8, "PBE0-D3(BJ)": -73.4, "r²SCAN-D4": -73.4}, {"member": "SiHCl3 + GeH4 → SiH2Cl2 + GeH3Cl", "ωB97M-V": 29.3, "PW6B95-D3(BJ)": 27.0, "PBE0-D3(BJ)": 28.1, "r²SCAN-D4": 31.2}, {"member": "SiHCl3 + H2O2 → SiHCl2OOH + HCl", "ωB97M-V": -5.2, "PW6B95-D3(BJ)": -2.0, "PBE0-D3(BJ)": 2.3, "r²SCAN-D4": -7.0}, {"member": "SiHCl3 + HBr → SiHBrCl2 + HCl", "ωB97M-V": 7.2, "PW6B95-D3(BJ)": 6.1, "PBE0-D3(BJ)": 4.9, "r²SCAN-D4": 7.3}, {"member": "SiHCl3 + HCOOH → SiHCl2OCHO + HCl", "ωB97M-V": 2.3, "PW6B95-D3(BJ)": 5.7, "PBE0-D3(BJ)": 10.2, "r²SCAN-D4": 5.0}, {"member": "SiHCl3 + HI → SiHCl2I + HCl", "ωB97M-V": 21.6, "PW6B95-D3(BJ)": 17.9, "PBE0-D3(BJ)": 15.3, "r²SCAN-D4": 20.5}, {"member": "SiHCl3 + HN(CH3)2 → SiHCl2N(CH3)2 + HCl", "ωB97M-V": 13.9, "PW6B95-D3(BJ)": 16.7, "PBE0-D3(BJ)": 16.5, "r²SCAN-D4": 17.6}, {"member": "SiHCl3 + In(CH3)3 → SiHCl2CH3 + In(CH3)2Cl", "ωB97M-V": -82.7, "PW6B95-D3(BJ)": -85.4, "PBE0-D3(BJ)": -85.9, "r²SCAN-D4": -87.6}, {"member": "SiHCl3 + N2H4 → SiHCl2NHNH2 + HCl", "ωB97M-V": 17.1, "PW6B95-D3(BJ)": 20.5, "PBE0-D3(BJ)": 20.1, "r²SCAN-D4": 19.1}, {"member": "SiHCl3 + PH3 → PH2SiHCl2 + HCl", "ωB97M-V": 73.7, "PW6B95-D3(BJ)": 70.5, "PBE0-D3(BJ)": 63.9, "r²SCAN-D4": 70.8}, {"member": "SiHCl3 + Si(CH3)3(N(CH3)2) → SiHCl2N(CH3)2 + SiCl(CH3)3", "note": "Its own record has doubts.", "ωB97M-V": -41.1, "PW6B95-D3(BJ)": -42.2, "PBE0-D3(BJ)": -42.6, "r²SCAN-D4": -41.4}, {"member": "SiHCl3 + Si2Cl6 → SiHCl2SiCl3 + SiCl4", "ωB97M-V": 7.8, "PW6B95-D3(BJ)": 8.3, "PBE0-D3(BJ)": 8.3, "r²SCAN-D4": 8.4}, {"member": "SiHCl3 + Si2H6 → SiH2Cl2 + SiH3SiH2Cl", "ωB97M-V": 9.0, "PW6B95-D3(BJ)": 8.2, "PBE0-D3(BJ)": 8.8, "r²SCAN-D4": 10.7}, {"member": "SiHCl3 + Si2H6 → SiH3SiHCl2 + SiH3Cl", "ωB97M-V": 8.2, "PW6B95-D3(BJ)": 7.3, "PBE0-D3(BJ)": 8.0, "r²SCAN-D4": 10.3}, {"member": "SiHCl3 + SiF4 → SiHCl2F + SiClF3", "ωB97M-V": 3.6, "PW6B95-D3(BJ)": 5.5, "PBE0-D3(BJ)": 6.5, "r²SCAN-D4": 4.0}, {"member": "SiHCl3 + SiH(CH3)3 → SiH2Cl2 + SiCl(CH3)3", "ωB97M-V": -21.1, "PW6B95-D3(BJ)": -20.0, "PBE0-D3(BJ)": -20.7, "r²SCAN-D4": -19.9}, {"member": "SiHCl3 + SiH2Cl2 → SiHCl2SiHCl2 + HCl", "ωB97M-V": 104.3, "PW6B95-D3(BJ)": 96.8, "PBE0-D3(BJ)": 88.6, "r²SCAN-D4": 99.1}, {"member": "SiHCl3 + SiH2I2 → SiHCl2I + SiH2ClI", "ωB97M-V": 6.1, "PW6B95-D3(BJ)": 6.0, "PBE0-D3(BJ)": 6.1, "r²SCAN-D4": 6.4}, {"member": "SiHCl3 + SiH3N(CH3)2 → SiHCl2N(CH3)2 + SiH3Cl", "note": "Its own record has doubts.", "ωB97M-V": -25.6, "PW6B95-D3(BJ)": -25.5, "PBE0-D3(BJ)": -25.6, "r²SCAN-D4": -24.7}, {"member": "SiHCl3 + SiH4 → SiH2Cl2 + SiH3Cl", "ωB97M-V": 8.0, "PW6B95-D3(BJ)": 7.4, "PBE0-D3(BJ)": 7.7, "r²SCAN-D4": 9.3}, {"member": "SiHCl3 + SiH4 → SiH3SiHCl2 + HCl", "ωB97M-V": 101.0, "PW6B95-D3(BJ)": 94.2, "PBE0-D3(BJ)": 85.9, "r²SCAN-D4": 95.8}, {"member": "SiHCl3 + SiHCl3 → SiHCl2SiCl3 + HCl", "ωB97M-V": 102.9, "PW6B95-D3(BJ)": 95.4, "PBE0-D3(BJ)": 87.3, "r²SCAN-D4": 97.7}, {"member": "SiHCl3 + Zn(C2H5)2 → SiHCl2CH2CH3 + Zn(C2H5)Cl", "ωB97M-V": -91.7, "PW6B95-D3(BJ)": -92.1, "PBE0-D3(BJ)": -92.9, "r²SCAN-D4": -89.9}], "agreement": {"margin": 4.0, "all methods": {"on_each_member's_sign": {"agree": 33, "disagree": 0, "too_close_to_tell": 5}, "on_each_pair's_order": {"agree": 623, "disagree": 2, "too_close_to_tell": 78}}, "PW6B95-D3(BJ) against ωB97M-V": {"on_each_member's_sign": {"agree": 33, "disagree": 0, "too_close_to_tell": 5}, "on_each_pair's_order": {"agree": 639, "disagree": 0, "too_close_to_tell": 64}, "mean_difference": -0.408, "mean_absolute_difference_as_percent_of_the_mean_size": 5.8, "mean_absolute_difference_in_changes_between_members_as_percent_of_their_mean_size": 5.7}, "PBE0-D3(BJ) against ωB97M-V": {"on_each_member's_sign": {"agree": 33, "disagree": 0, "too_close_to_tell": 5}, "on_each_pair's_order": {"agree": 624, "disagree": 2, "too_close_to_tell": 77}, "mean_difference": -0.776, "mean_absolute_difference_as_percent_of_the_mean_size": 10.2, "mean_absolute_difference_in_changes_between_members_as_percent_of_their_mean_size": 10.7}, "r²SCAN-D4 against ωB97M-V": {"on_each_member's_sign": {"agree": 34, "disagree": 0, "too_close_to_tell": 4}, "on_each_pair's_order": {"agree": 643, "disagree": 0, "too_close_to_tell": 60}, "mean_difference": -0.0632, "mean_absolute_difference_as_percent_of_the_mean_size": 5.5, "mean_absolute_difference_in_changes_between_members_as_percent_of_their_mean_size": 5.0}}}, {"quantity": "the enthalpy of the fastest path's highest saddle over the free reactants at 298 K, in kJ/mol", "methods_and_checks": ["Single points in def2-TZVPD in PySCF, on ωB97X-D3(BJ) structures (or in a few cases ωB97X-V's) that the learned potential OrbMol-v2 proposed, with harmonic thermal terms. Each is one reaction of free molecules in the gas, which was listed by rule, and the pair may react faster in another way. Against measurements on small molecules, ωB97M-V missed three of our five marks. Its reaction enthalpies are off by 7 kJ/mol on average (8%) in 27 cases with no transition metal, which passed, and by 20 (24%) in 14 with one, which missed. Its 16 rates of abstraction are off threefold on average, which passed. Its 12 other rates are off twentyfold, and their changes between like cases by 106%, which missed. The worst are its only two of transition metals: Ti(NMe2)4 with NH3 is ten million times too slow, for no known reason, and Fe(CO)4 with H2, which changes spin, 20,000 times too fast. Its 20 activation energies are off by 7 kJ/mol (42%), which missed. In that order CCSD(T), which lacks that Ti case, is off by 6%, 16%, elevenfold, eightfold and 21%. Four more cases have no calculated rate. Nearly all the rates are of silanes and germanes, and none is of Mo, W, Ru, Rh or Ir, nor of an exchange between centres, a silylation, an addition to an oxo or a transfer of O."], "members": [{"member": "SiHCl3 + (CH3)2NNH2 → SiHCl2NHN(CH3)2 + HCl", "ωB97M-V": 45.1, "PW6B95-D3(BJ)": 49.2, "PBE0-D3(BJ)": 39.0, "r²SCAN-D4": 40.1}, {"member": "SiHCl3 + (CH3)3CNH2 → SiHCl2NHC(CH3)3 + HCl", "ωB97M-V": 26.7, "PW6B95-D3(BJ)": 28.3, "PBE0-D3(BJ)": 19.8, "r²SCAN-D4": 22.8}, {"member": "SiHCl3 + Al(C2H5)3 → SiHCl2CH2CH3 + Al(C2H5)2Cl", "ωB97M-V": 48.8, "PW6B95-D3(BJ)": 38.8, "PBE0-D3(BJ)": 39.2, "r²SCAN-D4": 45.8}, {"member": "SiHCl3 + Al(CH3)3 → SiHCl2CH3 + Al(CH3)2Cl", "ωB97M-V": 58.9, "PW6B95-D3(BJ)": 51.6, "PBE0-D3(BJ)": 49.2, "r²SCAN-D4": 53.4}, {"member": "SiHCl3 + Al(N(CH3)2)3 → SiHCl2N(CH3)2 + Al(N(CH3)2)2Cl", "note": "Its own record has doubts.", "ωB97M-V": -17.8, "PW6B95-D3(BJ)": -18.2, "PBE0-D3(BJ)": -18.3, "r²SCAN-D4": -12.8}, {"member": "SiHCl3 + AlH(CH3)2 → SiH2Cl2 + Al(CH3)2Cl", "note": "Its own record has doubts.", "ωB97M-V": -0.5, "PW6B95-D3(BJ)": -11.2, "PBE0-D3(BJ)": -13.5, "r²SCAN-D4": -12.5}, {"member": "SiHCl3 + AlH3 → SiH2Cl2 + AlH2Cl", "note": "Its own record has doubts.", "ωB97M-V": 2.6, "PW6B95-D3(BJ)": -5.6, "PBE0-D3(BJ)": -7.6, "r²SCAN-D4": -5.2}, {"member": "SiHCl3 + AlI3 → SiHCl2I + AlClI2", "ωB97M-V": 55.5, "PW6B95-D3(BJ)": 45.1, "PBE0-D3(BJ)": 43.5, "r²SCAN-D4": 55.1}, {"member": "SiHCl3 + BBr3 → SiHBrCl2 + BBr2Cl", "ωB97M-V": 117.2, "PW6B95-D3(BJ)": 113.8, "PBE0-D3(BJ)": 106.4, "r²SCAN-D4": 118.9}, {"member": "SiHCl3 + BH3 → SiH2Cl2 + BH2Cl", "ωB97M-V": 50.1, "PW6B95-D3(BJ)": 35.2, "PBE0-D3(BJ)": 29.0, "r²SCAN-D4": 35.0}, {"member": "SiHCl3 + CH3CH(CH3)OH → SiHCl2OCH(CH3)2 + HCl", "ωB97M-V": 36.7, "PW6B95-D3(BJ)": 39.1, "PBE0-D3(BJ)": 34.4, "r²SCAN-D4": 31.2}, {"member": "SiHCl3 + CH3CH2OH → SiHCl2OCH2CH3 + HCl", "note": "Its own record has doubts.", "ωB97M-V": 40.2, "PW6B95-D3(BJ)": 41.4, "PBE0-D3(BJ)": 37.2, "r²SCAN-D4": 34.0}, {"member": "SiHCl3 + CH3OH → SiHCl2OCH3 + HCl", "ωB97M-V": 46.3, "PW6B95-D3(BJ)": 48.9, "PBE0-D3(BJ)": 43.8, "r²SCAN-D4": 39.9}, {"member": "SiHCl3 + CH3SH → SiHCl2SCH3 + HCl", "ωB97M-V": 113.7, "PW6B95-D3(BJ)": 105.5, "PBE0-D3(BJ)": 91.8, "r²SCAN-D4": 93.5}, {"member": "SiHCl3 + Ga(CH3)3 → SiHCl2CH3 + Ga(CH3)2Cl", "ωB97M-V": 89.5, "PW6B95-D3(BJ)": 84.2, "PBE0-D3(BJ)": 81.4, "r²SCAN-D4": 83.5}, {"member": "SiHCl3 + GeH4 → SiH2Cl2 + GeH3Cl", "ωB97M-V": 198.1, "PW6B95-D3(BJ)": 186.0, "PBE0-D3(BJ)": 183.5, "r²SCAN-D4": 189.0}, {"member": "SiHCl3 + H2O2 → SiHCl2OOH + HCl", "ωB97M-V": 79.4, "PW6B95-D3(BJ)": 79.9, "PBE0-D3(BJ)": 73.2, "r²SCAN-D4": 64.2}, {"member": "SiHCl3 + HBr → SiHBrCl2 + HCl", "ωB97M-V": 155.7, "PW6B95-D3(BJ)": 147.5, "PBE0-D3(BJ)": 136.8, "r²SCAN-D4": 137.3}, {"member": "SiHCl3 + HCOOH → SiHCl2OCHO + HCl", "ωB97M-V": 61.3, "PW6B95-D3(BJ)": 62.8, "PBE0-D3(BJ)": 58.0, "r²SCAN-D4": 55.8}, {"member": "SiHCl3 + HI → SiHCl2I + HCl", "ωB97M-V": 168.0, "PW6B95-D3(BJ)": 156.2, "PBE0-D3(BJ)": 144.2, "r²SCAN-D4": 147.1}, {"member": "SiHCl3 + HN(CH3)2 → SiHCl2N(CH3)2 + HCl", "ωB97M-V": 13.4, "PW6B95-D3(BJ)": 19.9, "PBE0-D3(BJ)": 7.7, "r²SCAN-D4": 6.9}, {"member": "SiHCl3 + In(CH3)3 → SiHCl2CH3 + In(CH3)2Cl", "ωB97M-V": 73.4, "PW6B95-D3(BJ)": 69.2, "PBE0-D3(BJ)": 68.1, "r²SCAN-D4": 68.3}, {"member": "SiHCl3 + N2H4 → SiHCl2NHNH2 + HCl", "ωB97M-V": 36.2, "PW6B95-D3(BJ)": 39.7, "PBE0-D3(BJ)": 28.0, "r²SCAN-D4": 25.0}, {"member": "SiHCl3 + PH3 → PH2SiHCl2 + HCl", "ωB97M-V": 171.1, "PW6B95-D3(BJ)": 156.4, "PBE0-D3(BJ)": 139.7, "r²SCAN-D4": 142.0}, {"member": "SiHCl3 + Si(CH3)3(N(CH3)2) → SiHCl2N(CH3)2 + SiCl(CH3)3", "note": "Its own record has doubts.", "ωB97M-V": 82.6, "PW6B95-D3(BJ)": 78.4, "PBE0-D3(BJ)": 82.1, "r²SCAN-D4": 88.7}, {"member": "SiHCl3 + Si2Cl6 → SiHCl2SiCl3 + SiCl4", "ωB97M-V": 284.3, "PW6B95-D3(BJ)": 270.9, "PBE0-D3(BJ)": 275.0, "r²SCAN-D4": 286.0}, {"member": "SiHCl3 + Si2H6 → SiH2Cl2 + SiH3SiH2Cl", "ωB97M-V": 178.8, "PW6B95-D3(BJ)": 167.1, "PBE0-D3(BJ)": 164.5, "r²SCAN-D4": 171.2}, {"member": "SiHCl3 + Si2H6 → SiH3SiHCl2 + SiH3Cl", "ωB97M-V": 241.7, "PW6B95-D3(BJ)": 220.8, "PBE0-D3(BJ)": 219.9, "r²SCAN-D4": 228.9}, {"member": "SiHCl3 + SiF4 → SiHCl2F + SiClF3", "ωB97M-V": 155.6, "PW6B95-D3(BJ)": 153.2, "PBE0-D3(BJ)": 157.6, "r²SCAN-D4": 155.0}, {"member": "SiHCl3 + SiH(CH3)3 → SiH2Cl2 + SiCl(CH3)3", "ωB97M-V": 153.4, "PW6B95-D3(BJ)": 144.6, "PBE0-D3(BJ)": 141.9, "r²SCAN-D4": 147.2}, {"member": "SiHCl3 + SiH2Cl2 → SiHCl2SiHCl2 + HCl", "ωB97M-V": 267.1, "PW6B95-D3(BJ)": 248.7, "PBE0-D3(BJ)": 233.1, "r²SCAN-D4": 236.1}, {"member": "SiHCl3 + SiH2I2 → SiHCl2I + SiH2ClI", "ωB97M-V": 164.3, "PW6B95-D3(BJ)": 150.7, "PBE0-D3(BJ)": 147.3, "r²SCAN-D4": 159.2}, {"member": "SiHCl3 + SiH3N(CH3)2 → SiHCl2N(CH3)2 + SiH3Cl", "note": "Its own record has doubts.", "ωB97M-V": 44.8, "PW6B95-D3(BJ)": 43.4, "PBE0-D3(BJ)": 41.5, "r²SCAN-D4": 48.4}, {"member": "SiHCl3 + SiH4 → SiH2Cl2 + SiH3Cl", "ωB97M-V": 188.8, "PW6B95-D3(BJ)": 177.2, "PBE0-D3(BJ)": 173.3, "r²SCAN-D4": 178.6}, {"member": "SiHCl3 + SiH4 → SiH3SiHCl2 + HCl", "ωB97M-V": 255.6, "PW6B95-D3(BJ)": 238.9, "PBE0-D3(BJ)": 223.7, "r²SCAN-D4": 227.1}, {"member": "SiHCl3 + SiHCl3 → SiHCl2SiCl3 + HCl", "ωB97M-V": 280.7, "PW6B95-D3(BJ)": 261.8, "PBE0-D3(BJ)": 247.7, "r²SCAN-D4": 250.9}, {"member": "SiHCl3 + Zn(C2H5)2 → SiHCl2CH2CH3 + Zn(C2H5)Cl", "ωB97M-V": 66.5, "PW6B95-D3(BJ)": 57.6, "PBE0-D3(BJ)": 59.0, "r²SCAN-D4": 61.4}], "agreement": {"margin": 4.0, "all methods": {"on_each_member's_sign": {"agree": 35, "disagree": 0, "too_close_to_tell": 2}, "on_each_pair's_order": {"agree": 611, "disagree": 19, "too_close_to_tell": 36}}, "PW6B95-D3(BJ) against ωB97M-V": {"on_each_member's_sign": {"agree": 35, "disagree": 0, "too_close_to_tell": 2}, "on_each_pair's_order": {"agree": 623, "disagree": 6, "too_close_to_tell": 37}, "mean_difference": -6.94, "mean_absolute_difference_as_percent_of_the_mean_size": 7.5, "mean_absolute_difference_in_changes_between_members_as_percent_of_their_mean_size": 8.7}, "PBE0-D3(BJ) against ωB97M-V": {"on_each_member's_sign": {"agree": 35, "disagree": 0, "too_close_to_tell": 2}, "on_each_pair's_order": {"agree": 625, "disagree": 8, "too_close_to_tell": 33}, "mean_difference": -12.2, "mean_absolute_difference_as_percent_of_the_mean_size": 11.2, "mean_absolute_difference_in_changes_between_members_as_percent_of_their_mean_size": 11.1}, "r²SCAN-D4 against ωB97M-V": {"on_each_member's_sign": {"agree": 35, "disagree": 0, "too_close_to_tell": 2}, "on_each_pair's_order": {"agree": 628, "disagree": 8, "too_close_to_tell": 30}, "mean_difference": -9.1, "mean_absolute_difference_as_percent_of_the_mean_size": 9.2, "mean_absolute_difference_in_changes_between_members_as_percent_of_their_mean_size": 10.9}}}]}